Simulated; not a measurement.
{"formula": "Li5NpSe5", "space_group": "C2/m", "property": "effective masses", "method": {"name": "r²SCAN without spin–orbit coupling or phonons, as the bare bands' conductivity masses, averaged over each edge's carriers at 300 K", "program": "The DFT code and BoltzTraP2 26.3.1"}, "notes": ["A carrier's mass is the harmonic mean over directions.", "The distance to the next band is the least at one k-point, among the states within 0.1 eV of the edge.", "The moments are held in their order, which a real crystal may have lost at 300 K. Another order, even of nearly the same energy, can halve or double a heavy mass.", "In reality an actinide's 5f bands are much changed by spin–orbit coupling and by correlation, which are left out, so the figures for any edge that is made of them are only a rough guide.", "The remaining notes are on the crystal's structure and ground state.", "A partly filled 5f shell has several states in r²SCAN, and a calculation can end in one that is up to 0.1 eV per atom above the lowest, with another gap and another ranking of the magnetic orders.", "The ground state's moments on neptunium are the spins alone, without the orbital moments that spin–orbit coupling brings. The real moments on neptunium, and their order, may be quite different, or they may vanish.", "r²SCAN puts the filled 5f levels of neptunium too high and the empty ones too low, so the real gap may be much wider than r²SCAN's.", "With spin–orbit coupling a gap in r²SCAN is usually too narrow, so it needn't be nearer the real one than the gap without.", "r²SCAN can choose the wrong magnetic order, or give one to a crystal that really has none."], "caution": "Some of these results are doubtful; see the notes after them.", "structure": {"cell": {"a": 12.639, "b": 5.543, "c": 7.695, "beta": 110.18}, "sites": [["Li", "2a", 0, 0, 0], ["Li", "4i", 0.3131, 0, 0.1882], ["Li", "4i", 0.3137, 0, 0.6314], ["Np", "2c", 0, 0, 0.5], ["Se", "2d", 0, 0.5, 0.5], ["Se", "4i", 0.1507, 0, 0.318], ["Se", "4i", 0.1711, 0, 0.8293]], "relaxed_in": "r²SCAN", "starting_structure": "a guess, made by putting other elements into a known structure and scaling its cell"}, "values": {"electron_mass_mₑ": 1.8, "electron_masses_by_direction_mₑ": {"at 23° from the normal to the ab plane": 0.77, "along b": 3.0, "at 2° from [10−1]": 12}, "electron_density_of_states_mass_mₑ": 3.5, "effective_density_of_conduction_states_at_300_K_per_cm3": 1.6e+20, "distance_to_the_next_conduction_band_of_its_spin_eV": 0.11, "hole_mass_mₑ": 4.7, "hole_masses_by_direction_mₑ": {"along b": 2.6, "along [10−1]": 6.1, "at 24° from the normal to the ab plane": 11}, "hole_density_of_states_mass_mₑ": 4.4, "effective_density_of_valence_states_at_300_K_per_cm3": 2.3e+20, "distance_to_the_next_valence_band_of_its_spin_eV": 0.02}, "ground_state": {"method": "r²SCAN", "program": "dft", "energy_above_hull_meV_per_atom": 92, "magnetic_order": "antiferromagnetic"}, "notes_on_the_results": {"notes": ["The magnetic cell is twice as large as the crystal's primitive cell. That folds the bands, so the next band can be the same one, brought from another wavevector."], "on_the_method": {"known_error": "We have no test on magnets or on bands as narrow as its holes', whose masses depend strongly on the functional, and whose real carriers often hop as small polarons."}}, "run_times": {"this_property": ["r²SCAN single point with band energies, 6 runs (22 atoms, 98 k-points, spin-polarised): from 3.6 min (bands at 47 k-points) to 6.7 min (bands at 320 k-points) on 16 vCPUs (Intel Xeon), summing to 28 min.", "BoltzTraP2, band interpolation and Boltzmann transport (22 atoms, 16 bands, 553 irreducible k-points): 16 s on 4 vCPUs (Intel Xeon).", "Together these used 7.4 vCPU-hours."]}}